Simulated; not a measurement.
{"formula": "Y6CuZn5", "space_group": "Cmmm", "property": "a calculation that gave no result", "of": {"calculation": "a search for hops in a learned potential", "settings": {"ion": "Y", "by": "vacancy"}}, "method": {"name": "a search for hops in a learned potential, for the crystal as relaxed in r²SCAN", "program": "UPET 0.3.1, and the DFT code"}, "structure": {"cell": {"a": 5.016, "b": 15.048, "c": 7.105}, "sites": [["Y", "4k", 0, 0, 0.2457], ["Y", "8n", 0, 0.3353, 0.2478], ["Cu", "2b", 0.5, 0, 0], ["Zn", "2c", 0.5, 0, 0.5], ["Zn", "4i", 0, 0.1696, 0], ["Zn", "4j", 0, 0.1681, 0.5]], "relaxed_in": "r²SCAN", "starting_structure": "a guess, made by putting other elements into a known structure and scaling its cell"}, "ground_state": {"method": "r²SCAN", "program": "dft", "energy_above_hull_meV_per_atom": 8, "magnetic_order": "none"}, "notes_on_the_results": {"notes": ["No barrier is given for Y by vacancies, since the lowest path that was found between Y's own sites needs a hop of 3.58 Å, while Cu's lie 3.04 Å from them, so that a cycle of jumps through those, which isn't tried, may be lower. So DFT had no sound path to calculate. The search ran in the learned potential PET-MAD, in a supercell of 48 atoms that repeats every 8.7 Å, with the crystal's lattice held. The vacancy and its saddles were then relaxed again in a cell of 288 atoms (18.1 Å), whose energies are given. The vacancy is lowest at Y1. It is 0.17 eV higher at Y2. Energies are counted from the vacancy's lowest form. The vacancy's lowest hops are one from Y2 to Y2, of 3.58 Å along c, with its saddle at 0.23 eV (0.95 in the smaller cell); one from Y2 to Y2, of 3.52 Å along c, at 0.49 eV (0.74 in the smaller cell); one from Y1 to Y1, of 3.49 Å along c, at 0.52 eV in the smaller cell; one from Y1 to Y1, of 3.61 Å along c, at 0.62 eV (0.99 in the smaller cell); one from Y1 to Y2, of 3.53 Å, at 0.70 eV. A saddle that is given only for the smaller cell couldn't be followed into the larger. Of 14 candidate hops, 6 were followed to a saddle. As the potential relaxes them, without DFT, the hops that it followed to a saddle cross the crystal along c at 0.49 eV, which fails a check and may be far off. That figure doesn't count as a value. Every barrier, place, length and energy here, but the perfect crystal's, comes from structures that the learned potential relaxed and DFT didn't. Within one search, any second potential only recalculates the energies, with no atom moved, and its figures aren't given here."]}, "run_times": {"this_calculation": ["The learned potential PET-MAD, relaxations and nudged elastic bands for a vacancy's hops, then single points of the smaller cell in PET-OMat (47 atoms, at least 6 paths, minima and saddles relaxed again with 287 atoms): 3.6 min on 16 vCPUs (AMD EPYC)."]}}